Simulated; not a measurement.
{"series": "Diffusion of Pb along interfaces of Rh (fcc)", "what_changes": "the liner or cap", "about": "These values are gathered from the members' own records, and the series may have further members that aren't given here. A pair of members is compared in the methods that have both. The methods disagree on it if two put it in opposite orders, each by more than any stated margin, and it's otherwise too close to tell if one is within that margin. Signs are counted likewise. A percentage is null where the mean size is within the margin. Agreement between methods doesn't show that they're right.", "quantities": [{"quantity": "activation energy in the easiest direction, in eV", "methods_and_checks": ["r²SCAN forms and saddles in the DFT code, from a learned potential's search, with the other methods as single points on those structures, scaled to their own lattices. They're at 0 K, with one defect in a small periodic cell. Each activation energy counts from the lowest state in its own cell, so an interface that binds the mover can have a higher one than the crystal and still carry more. H, B, C, N and O were made to travel only as interstitials. Guests weren't tried inside the liner or cap. This sort missed its lab check, of activation energies along wires' interfaces. Differences between liners or caps were off by 0.39 eV, or 128% of their measured size. Real liners and caps are often amorphous, and ours are crystals."], "members": [{"member": "coincidence interface of Rh(111) with O-terminated α-quartz SiO2(0001)", "note": "For Pb as an interstitial, or on a site beside an interstitial Rh atom, at the interface: the host can rebuild around it into a structure that is 0.70 eV lower in r²SCAN, at the relaxations' settings. That was set aside, so its forms here are only metastable, and a route through rebuilt ones might have a lower top.", "r²SCAN": 2.68, "PBEsol": 2.98, "RPBE": 2.32}, {"member": "coincidence interface of Rh(111) with Ti-terminated TiN(111)", "note": "For Pb in place of Rh, with one Rh vacancy, at the interface: the host can rebuild around it into a structure that is 0.42 eV lower in r²SCAN, at the relaxations' settings. That was set aside, so its forms here are only metastable, and a route through rebuilt ones might have a lower top.", "r²SCAN": 3.04, "PBEsol": 3.35, "RPBE": 2.81}, {"member": "coincidence interface of Rh(111) with β-Si3N4(0001)", "r²SCAN": 2.74, "PBEsol": 2.97, "RPBE": 2.56}], "agreement": {"margin": 0.05, "all methods": {"on_each_member's_sign": {"agree": 3, "disagree": 0}, "on_each_pair's_order": {"agree": 2, "disagree": 0, "too_close_to_tell": 1}}, "PBEsol against r²SCAN": {"on_each_member's_sign": {"agree": 3, "disagree": 0}, "on_each_pair's_order": {"agree": 2, "disagree": 0, "too_close_to_tell": 1}, "mean_difference": 0.28, "mean_absolute_difference_as_percent_of_the_mean_size": 9.9, "mean_absolute_difference_in_changes_between_members_as_percent_of_their_mean_size": 22.2}, "RPBE against r²SCAN": {"on_each_member's_sign": {"agree": 3, "disagree": 0}, "on_each_pair's_order": {"agree": 3, "disagree": 0}, "mean_difference": -0.257, "mean_absolute_difference_as_percent_of_the_mean_size": 9.1, "mean_absolute_difference_in_changes_between_members_as_percent_of_their_mean_size": 50.0}}}, {"quantity": "segregation energy of the lowest state, in eV (negative where it's bound)", "methods_and_checks": ["r²SCAN forms and saddles in the DFT code, from a learned potential's search, with the other methods as single points on those structures, scaled to their own lattices. They're at 0 K, with one defect in a small periodic cell. Each activation energy counts from the lowest state in its own cell, so an interface that binds the mover can have a higher one than the crystal and still carry more. H, B, C, N and O were made to travel only as interstitials. Guests weren't tried inside the liner or cap. This sort missed its lab check, of activation energies along wires' interfaces. Differences between liners or caps were off by 0.39 eV, or 128% of their measured size. Real liners and caps are often amorphous, and ours are crystals."], "members": [{"member": "coincidence interface of Rh(111) with O-terminated α-quartz SiO2(0001)", "note": "For Pb as an interstitial, or on a site beside an interstitial Rh atom, at the interface: the host can rebuild around it into a structure that is 0.70 eV lower in r²SCAN, at the relaxations' settings. That was set aside, so its forms here are only metastable, and a route through rebuilt ones might have a lower top.", "r²SCAN": -1.67, "PBEsol": -1.72, "RPBE": -1.69}, {"member": "coincidence interface of Rh(111) with Ti-terminated TiN(111)", "note": "For Pb in place of Rh, with one Rh vacancy, at the interface: the host can rebuild around it into a structure that is 0.42 eV lower in r²SCAN, at the relaxations' settings. That was set aside, so its forms here are only metastable, and a route through rebuilt ones might have a lower top.", "r²SCAN": -0.41, "PBEsol": -0.4, "RPBE": -0.41}, {"member": "coincidence interface of Rh(111) with β-Si3N4(0001)", "r²SCAN": -1.04, "PBEsol": -1.12, "RPBE": -1.02}], "agreement": {"margin": 0.05, "all methods": {"on_each_member's_sign": {"agree": 3, "disagree": 0}, "on_each_pair's_order": {"agree": 3, "disagree": 0}}, "PBEsol against r²SCAN": {"on_each_member's_sign": {"agree": 3, "disagree": 0}, "on_each_pair's_order": {"agree": 3, "disagree": 0}, "mean_difference": -0.04, "mean_absolute_difference_as_percent_of_the_mean_size": 4.5, "mean_absolute_difference_in_changes_between_members_as_percent_of_their_mean_size": 7.1}, "RPBE against r²SCAN": {"on_each_member's_sign": {"agree": 3, "disagree": 0}, "on_each_pair's_order": {"agree": 3, "disagree": 0}, "mean_difference": 0.0, "mean_absolute_difference_as_percent_of_the_mean_size": 1.3, "mean_absolute_difference_in_changes_between_members_as_percent_of_their_mean_size": 3.2}}}, {"quantity": "activation energy in the easiest direction less the perfect crystal's, in eV", "methods_and_checks": ["r²SCAN forms and saddles in the DFT code, from a learned potential's search, with the other methods as single points on those structures, scaled to their own lattices. They're at 0 K, with one defect in a small periodic cell. Each activation energy counts from the lowest state in its own cell, so an interface that binds the mover can have a higher one than the crystal and still carry more. H, B, C, N and O were made to travel only as interstitials. Guests weren't tried inside the liner or cap. This sort missed its lab check, of activation energies along wires' interfaces. Differences between liners or caps were off by 0.39 eV, or 128% of their measured size. Real liners and caps are often amorphous, and ours are crystals."], "members": [{"member": "coincidence interface of Rh(111) with O-terminated α-quartz SiO2(0001)", "note": "For Pb as an interstitial, or on a site beside an interstitial Rh atom, at the interface: the host can rebuild around it into a structure that is 0.70 eV lower in r²SCAN, at the relaxations' settings. That was set aside, so its forms here are only metastable, and a route through rebuilt ones might have a lower top.", "r²SCAN": -0.56, "PBEsol": -0.6, "RPBE": -0.67}, {"member": "coincidence interface of Rh(111) with Ti-terminated TiN(111)", "note": "For Pb in place of Rh, with one Rh vacancy, at the interface: the host can rebuild around it into a structure that is 0.42 eV lower in r²SCAN, at the relaxations' settings. That was set aside, so its forms here are only metastable, and a route through rebuilt ones might have a lower top.", "r²SCAN": -0.2, "PBEsol": -0.23, "RPBE": -0.19}, {"member": "coincidence interface of Rh(111) with β-Si3N4(0001)", "r²SCAN": -0.5, "PBEsol": -0.61, "RPBE": -0.44}], "agreement": {"margin": 0.05, "all methods": {"on_each_member's_sign": {"agree": 3, "disagree": 0}, "on_each_pair's_order": {"agree": 2, "disagree": 0, "too_close_to_tell": 1}}, "PBEsol against r²SCAN": {"on_each_member's_sign": {"agree": 3, "disagree": 0}, "on_each_pair's_order": {"agree": 2, "disagree": 0, "too_close_to_tell": 1}, "mean_difference": -0.06, "mean_absolute_difference_as_percent_of_the_mean_size": 14.3, "mean_absolute_difference_in_changes_between_members_as_percent_of_their_mean_size": 22.2}, "RPBE against r²SCAN": {"on_each_member's_sign": {"agree": 3, "disagree": 0}, "on_each_pair's_order": {"agree": 3, "disagree": 0}, "mean_difference": -0.0133, "mean_absolute_difference_as_percent_of_the_mean_size": 14.3, "mean_absolute_difference_in_changes_between_members_as_percent_of_their_mean_size": 47.2}}}, {"quantity": "activation energy of that mover's dilute flux in the easiest direction less the perfect crystal's, in eV (with the segregation energy counted)", "methods_and_checks": ["r²SCAN forms and saddles in the DFT code, from a learned potential's search, with the other methods as single points on those structures, scaled to their own lattices. They're at 0 K, with one defect in a small periodic cell. Each activation energy counts from the lowest state in its own cell, so an interface that binds the mover can have a higher one than the crystal and still carry more. H, B, C, N and O were made to travel only as interstitials. Guests weren't tried inside the liner or cap. This sort missed its lab check, of activation energies along wires' interfaces. Differences between liners or caps were off by 0.39 eV, or 128% of their measured size. Real liners and caps are often amorphous, and ours are crystals."], "members": [{"member": "coincidence interface of Rh(111) with O-terminated α-quartz SiO2(0001)", "note": "For Pb as an interstitial, or on a site beside an interstitial Rh atom, at the interface: the host can rebuild around it into a structure that is 0.70 eV lower in r²SCAN, at the relaxations' settings. That was set aside, so its forms here are only metastable, and a route through rebuilt ones might have a lower top.", "r²SCAN": -2.23, "PBEsol": -2.32, "RPBE": -2.36}, {"member": "coincidence interface of Rh(111) with Ti-terminated TiN(111)", "note": "For Pb in place of Rh, with one Rh vacancy, at the interface: the host can rebuild around it into a structure that is 0.42 eV lower in r²SCAN, at the relaxations' settings. That was set aside, so its forms here are only metastable, and a route through rebuilt ones might have a lower top.", "r²SCAN": -0.61, "PBEsol": -0.62, "RPBE": -0.6}, {"member": "coincidence interface of Rh(111) with β-Si3N4(0001)", "r²SCAN": -1.54, "PBEsol": -1.73, "RPBE": -1.45}], "agreement": {"margin": 0.05, "all methods": {"on_each_member's_sign": {"agree": 3, "disagree": 0}, "on_each_pair's_order": {"agree": 3, "disagree": 0}}, "PBEsol against r²SCAN": {"on_each_member's_sign": {"agree": 3, "disagree": 0}, "on_each_pair's_order": {"agree": 3, "disagree": 0}, "mean_difference": -0.0967, "mean_absolute_difference_as_percent_of_the_mean_size": 6.6, "mean_absolute_difference_in_changes_between_members_as_percent_of_their_mean_size": 11.1}, "RPBE against r²SCAN": {"on_each_member's_sign": {"agree": 3, "disagree": 0}, "on_each_pair's_order": {"agree": 3, "disagree": 0}, "mean_difference": -0.01, "mean_absolute_difference_as_percent_of_the_mean_size": 5.3, "mean_absolute_difference_in_changes_between_members_as_percent_of_their_mean_size": 13.6}}}]}